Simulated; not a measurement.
{"property": "nucleation of a metal on a surface: a small cluster, flat against heaped", "metal": "Ni", "atoms": 4, "substrate": "bare rutile TiO₂(110)", "series": ["Ni clusters on bare rutile TiO₂(110), by the number of atoms", "Clusters of 4 atoms on bare rutile TiO₂(110), by the metal", "Clusters of 4 Ni atoms, by the substrate"], "slab": "The slab was cut from the bulk crystal, with 3 trilayers, of which the lowest is held. Its back has split water, which stands in for the crystal below. Its cell has 126 atoms. Binding on this face swings with the number of layers. The slab's highest filled level lies in its lower half, about 0.3 eV inside the upper half's gap.", "method": "Plane-wave PAW DFT, with a dipole correction, a 2×2 k-mesh and 0.03 eV of Gaussian smearing, from which the energies are extrapolated to none. r²SCAN+rVV10 (cutoff 570 eV) chose the structures. PBEsol (510 eV) and rev-vdW-DF2 (510 eV) relaxed those again wherever they give a value, with no wider search. All are on r²SCAN+rVV10's lattice. HSE06+D3(BJ) (510 eV) gives single points on r²SCAN+rVV10's structures. In the DFT code each final energy had a search for lower electronic states with collinear spins, which doesn't try every magnetic order. There is no spin–orbit, zero-point or thermal term, and no vibrations were calculated. The free atom is in each method's lowest state, which needn't be the real atom's.", "search": "The learned potentials PET-MAD-S v1.6.0 and PET-OMat-S v1.0.0 (with D3) and a third one relaxed 450 random, grown and altered starts, and any that split or came within 4.3 Å of its periodic image was dropped. r²SCAN+rVV10 at 450 eV on a 1×1 k-mesh shifted off Γ began to relax 19 of their low structures, and went on with 8, of which 4 had the full settings. A potential also chose some of the relaxations' steps, but every structure here ends on DFT's own forces (at most 0.06 eV/Å, or 0.08 in the other relaxed methods).", "definitions": "A cluster is heaped if an atom sits on top of others, or stands over 1.2 Å above one and clearly further from the slab, so an upright one counts. Any other is called flat, and can be tilted, puckered or even three-dimensional. Either may be a saddle. One under which a bond of the slab has parted counts apart, as reacted. Reactions, alloying and defects weren't searched for. But for their difference, the energies are of the lower of flat and heaped, and a positive binding is a gain.", "known_errors": "This method missed our own marks against measurements. In r²SCAN+rVV10, dimers' binding on metals had a median error of 47% (0.09 eV; always guessing the measured median gives 34%), too strong in 6 of 14, with the right sign in 10 of 11 changes over 0.1 eV. Lone atoms' binding, nearly all on metals, had a median error of 26% (0.53 eV; always guessing the measured median gives 15%), too strong in 21 of 26, with the right sign in 48 of 62 changes over 0.1 eV. Whether the flat cluster of six is the lower gave the observed wetting in 50 of 59 pairs, and wrongly said 'wets' in 9 and 'does not wet' in 0, while guessing that metals alone are wetted gets 50. No nitride, silica or passivated face was among these. A search of twice the effort from another seed, on 25 random pairs of this sort, ended over 0.1 eV lower for 8 of 129 structures and as much higher for 1 (by at most 1.2 eV, or 11% of that one's binding against free atoms). It found 6 forms that the first hadn't, and missed 3. With a denser mesh (and a metal one layer thicker) or a wider sheet, the binding per atom of 12 clusters of four against free atoms moved by at most 0.09 eV (2%). Heaped less flat moved by at most 0.11 eV (10% of its mean size), but for one case whose new search missed the lowest heap, by 2.0 eV.", "doubts": ["Some of these results are doubtful; see the notes after them."], "energies_eV": {"heaped less flat, for the whole cluster (positive if flat is lower)": {"r²SCAN+rVV10": -0.07, "PBEsol": -0.25, "rev-vdW-DF2": -0.35, "HSE06+D3(BJ)": -0.09}, "binding per atom, against lone adatoms": {"r²SCAN+rVV10": 0.56, "rev-vdW-DF2": 0.5, "HSE06+D3(BJ)": 0.44}, "binding of the last atom, against a lone adatom": {"r²SCAN+rVV10": 0.79, "rev-vdW-DF2": 0.91}, "energy per atom over the bulk metal": {"r²SCAN+rVV10": 1.65, "PBEsol": 1.76, "rev-vdW-DF2": 1.63}, "binding per atom, against free atoms": {"r²SCAN+rVV10": 3.2, "PBEsol": 3.7, "rev-vdW-DF2": 3.25, "HSE06+D3(BJ)": 2.5}, "binding against two clusters, of 2 and 2 atoms": {"r²SCAN+rVV10": 0.88, "PBEsol": 1.45, "rev-vdW-DF2": 1.39, "HSE06+D3(BJ)": 0.29}}, "agreement_on_the_sign": {"heaped less flat, for the whole cluster (positive if flat is lower)": "all 4 methods agree", "binding per atom, against lone adatoms": "all 3 methods agree"}, "structures_in_r²SCAN+rVV10": {"surface_cell_ang": [[10.97, 0.0], [3.31, 10.46]], "flat": {"shape": "planar", "raised_atoms": 0, "distances_between_neighbours_ang": [2.35, 2.4, 2.4, 2.48], "each_atom's_nearest_in_the_slab_ang": ["O 2.02, O 2.02, Ti 2.29", "O 1.97, O 2.03", "O 1.97, O 2.02", "O 2.02, O 2.02, Ti 2.29"], "heights_over_the_clean_slab's_highest_atom_but_H_ang": [0.59, 0.56, 0.56, 0.59], "largest_move_of_a_slab_atom_but_H_ang": 0.28, "bader_charge_e": 1.46, "atoms'_Hirshfeld_moments_muB": [0.6, 1.0, 1.0, 0.6], "moment_of_the_cell_muB": 2.5, "work_function_eV": 4.44, "binding_within_the_cluster_lifted_off_and_frozen_eV": 6.7, "binding_of_that_frozen_cluster_to_the_slab_eV": 6.03, "distance_to_its_periodic_image_ang": 7.6, "atoms_from_its_middle_ang": ["Ni 0.27 1.66 0.02", "Ni -1.70 0.29 -0.02", "Ni -0.23 -1.71 -0.02", "Ni 1.66 -0.24 0.02"], "nearest_slab_atoms_ang": ["O -1.39 0.56 -1.95", "O 0.12 -1.49 -1.95", "O 1.17 2.41 -1.62", "O 2.65 0.39 -1.62", "O 2.45 -2.01 -0.58", "O -1.17 2.94 -0.58", "O 0.07 -3.64 -0.54", "O -3.45 1.17 -0.54", "Ti 0.56 0.41 -1.88", "Ti -1.85 -1.35 -2.05", "Ti -2.44 2.32 -1.80", "Ti 1.47 -3.03 -1.81", "Ti 3.85 -1.23 -1.68", "Ti -0.02 4.04 -1.68", "O -3.73 -1.21 -1.76", "O -2.28 -3.19 -1.77", "O 4.98 -0.41 -0.55", "O 1.11 4.87 -0.55"]}, "heaped": {"shape": "three-dimensional", "raised_atoms": 1, "distances_between_neighbours_ang": [2.23, 2.3, 2.34, 2.35, 2.53], "each_atom's_nearest_in_the_slab_ang": ["O 1.96, O 2.02", "O 1.96, O 2.04", "Ti 3.37", "O 1.95, O 1.97"], "heights_over_the_clean_slab's_highest_atom_but_H_ang": [0.63, 0.6, 2.02, 0.72], "largest_move_of_a_slab_atom_but_H_ang": 0.24, "bader_charge_e": 1.28, "atoms'_Hirshfeld_moments_muB": [0.6, 0.6, 1.0, 1.0], "moment_of_the_cell_muB": 2.5, "work_function_eV": 4.14, "binding_within_the_cluster_lifted_off_and_frozen_eV": 7.01, "binding_of_that_frozen_cluster_to_the_slab_eV": 5.8, "distance_to_its_periodic_image_ang": 7.5, "atoms_from_its_middle_ang": ["Ni -1.25 0.20 -0.36", "Ni 0.24 -1.85 -0.39", "Ni 0.54 -0.15 1.03", "Ni 0.48 1.79 -0.27"], "nearest_slab_atoms_ang": ["O 0.37 3.62 -0.95", "O 1.65 -3.07 -0.97", "O -1.99 1.90 -1.01", "O 0.43 1.36 -2.20", "O -2.14 -0.54 -2.02", "O -0.65 -2.53 -2.10", "Ti -0.07 -0.54 -2.27", "Ti -0.97 2.95 -2.27", "O 1.87 -0.68 -2.27", "Ti -3.35 1.12 -2.11", "Ti 0.54 -4.15 -2.14", "Ti 2.34 1.14 -2.48", "O 2.75 3.02 -2.12", "Ti 2.97 -2.35 -2.09", "O -4.46 0.28 -0.98", "O -0.61 -4.98 -0.98"]}}, "states_in_HSE06+D3(BJ)": {"flat": {"moment_of_the_cell_muB": -1.5, "work_function_eV": 4.17}, "heaped": {"moment_of_the_cell_muB": 2.5, "work_function_eV": 3.74}, "clean slab": {"band_edges_from_the_vacuum_on_a_2x2_mesh_through_Gamma_eV": [-8.27, -4.88]}, "D3's_part_of_heaped_less_flat_which_can_jump_with_coordination_eV": 0.15}, "lone_adatom": {"binding_against_the_free_atom_eV": {"r²SCAN+rVV10": 2.65, "rev-vdW-DF2": 2.75, "HSE06+D3(BJ)": 2.06}, "in_r²SCAN+rVV10": {"each_atom's_nearest_in_the_slab_ang": ["O 1.81, O 1.81"], "heights_over_the_clean_slab's_highest_atom_but_H_ang": [1.09], "largest_move_of_a_slab_atom_but_H_ang": 0.3, "bader_charge_e": 0.79, "atoms'_Hirshfeld_moments_muB": [0.9], "moment_of_the_cell_muB": 1.0, "work_function_eV": 4.28}}, "free_atom's_unpaired_electrons": {"r²SCAN+rVV10": 2.0, "PBEsol": 2.0, "rev-vdW-DF2": 2.0, "HSE06+D3(BJ)": 2.0}, "bulk_metal_cohesive_energy_eV": {"r²SCAN+rVV10": 4.85, "PBEsol": 5.46, "rev-vdW-DF2": 4.88}, "clean_slab_in_r²SCAN+rVV10": {"band_edges_from_the_vacuum_on_a_2x2_mesh_through_Gamma_eV": [-7.53, -5.3]}, "other_runs": "Those of the lone adatom, the clean slab and the other references are in this pair's record of two atoms, and each smaller cluster's in its own.", "notes_on_the_results": {"doubts": ["The program questioned the state or energy of the lone adatom in HSE06+D3(BJ) (changed_filling, excitonic_instability), the flat cluster in HSE06+D3(BJ) (excitonic_instability), the heaped cluster in HSE06+D3(BJ) (excitonic_instability) and the free atom in rev-vdW-DF2 (unconfirmed_state)."]}, "run_times": ["relaxations with a learned potential, and not DFT, 5 runs (130 atoms): 2 to 30 s each on one shared H100.", "search for a cluster's structures on the learned potential PET-MAD-S v1.6.0 (130 atoms): 992 s on 8 vCPUs (AMD EPYC).", "search for a cluster's structures on the learned potential PET-OMat-S v1.0.0 (130 atoms): 441 s on 8 vCPUs (Intel Xeon).", "r²SCAN+rVV10 points of a first look at a cluster, in the DFT code, 9 runs (130 atoms): 145 to 428 s each on 8 vCPUs (AMD EPYC, AMD EPYC 9755, Intel Xeon).", "r²SCAN+rVV10 points of a first look at a cluster (first steps chosen on PET-MAD-S v1.6.0, corrected to them), in the DFT code, 5 runs (130 atoms): 205 to 661 s each on 8 vCPUs (AMD EPYC, AMD EPYC 9755, Intel Xeon).", "r²SCAN+rVV10 points of a first look at a cluster (first steps chosen on PET-OMat-S v1.0.0, corrected to them), in the DFT code, 5 runs (130 atoms): 235 to 1,029 s each on 8 vCPUs (AMD EPYC, AMD EPYC 9755, Intel Xeon).", "r²SCAN+rVV10 points that relax a cluster, in the DFT code, 5 runs (130 atoms): 510 to 1,911 s each on 8 vCPUs (AMD EPYC, Intel Xeon).", "r²SCAN+rVV10 points that relax a cluster (first steps chosen on PET-MAD-S v1.6.0, corrected to them), in the DFT code (130 atoms): 844 s on 8 vCPUs (Intel Xeon).", "r²SCAN+rVV10 points that relax a cluster (first steps chosen on PET-OMat-S v1.0.0, corrected to them), in the DFT code, 2 runs (130 atoms): 240 to 432 s each on 8 vCPUs (AMD EPYC).", "r²SCAN+rVV10 points that relax a cluster, with the search for lower states, in the DFT code, 2 runs (130 atoms): 1,382 to 1,471 s each on 16 vCPUs (AMD EPYC).", "r²SCAN+rVV10 points that relax a cluster, with the search for lower states (first steps chosen on PET-MAD-S v1.6.0, corrected to them), in the DFT code (130 atoms): 1,700 s on 16 vCPUs (AMD EPYC).", "r²SCAN+rVV10 points that relax a cluster, with the search for lower states (first steps chosen on PET-OMat-S v1.0.0, corrected to them), in the DFT code (130 atoms): 1,908 s on 16 vCPUs (Intel Xeon).", "PBEsol points that relax a cluster, with the search for lower states, in the DFT code (130 atoms): 1,269 s on 16 vCPUs (Intel Xeon).", "rev-vdW-DF2 points that relax a cluster, with the search for lower states, in the DFT code (130 atoms): 805 s on 16 vCPUs (AMD EPYC).", "HSE06+D3(BJ) single point, with no result as it ran out of memory: 10,397 s on 32 vCPUs (Intel Xeon).", "HSE06+D3(BJ) single point of a cluster on its slab, with the search for lower states, in the DFT code (130 atoms): 311 s on one H100.", "r²SCAN+rVV10 single points of a cluster lifted off its slab, with the search for lower states, in the DFT code, 2 runs (4 atoms): 693 to 1,326 s each on 8 vCPUs (AMD EPYC, Intel Xeon).", "PBEsol points that relax a cluster, with the search for lower states (first steps chosen on PET-MAD-S v1.6.0, corrected to them), in the DFT code (130 atoms): 1,307 s on 16 vCPUs (AMD EPYC).", "rev-vdW-DF2 points that relax a cluster, with the search for lower states (first steps chosen on PET-MAD-S v1.6.0, corrected to them), in the DFT code (130 atoms): 1,572 s on 16 vCPUs (Intel Xeon).", "HSE06+D3(BJ) single point of a cluster on its slab, with the search for lower states, in the DFT code (130 atoms): 7,799 s on 32 vCPUs (AMD EPYC)."]}